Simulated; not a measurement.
{"property": "segregation of a dopant, solute or vacancy to a planar fault", "host": "ZnO", "host_structure": "wurtzite", "fault": "I1 stacking fault on (0 0 0 1)", "guest": "F on a site of O, at a charge of +1", "series": ["Guests on sites of O at the I1 stacking fault on (0 0 0 1) in wurtzite ZnO"], "definition": "A segregation energy is that of the cell with the guest at a site, less that with it at the reference, 11.4 Å from the fault's middle. A negative one means that the fault binds the guest. The cell has a uniform background of opposite charge, and no free carriers. The record is for this charge alone, which needn't be the stable one. The fault is polar: in r²SCAN an electron's potential energy steps by −0.082 eV across it, as the height rises towards the cation face. So a positive guest lies 0.082 eV higher anywhere above the fault, until free carriers screen the step. Its energies are shifted to count from the crystal on the other side, with the repeated cell's own field taken out. Every method takes r²SCAN's step, so they agree more than they otherwise would.", "method": "r²SCAN, with plane waves and PAW, in a fixed periodic cell of 216 sites, in which the faults lie 23 Å apart and the guest 11.2 Å from its images. The learned potential PET-MAD, which knows no charge, relaxed 24 starts, with the guest or its neighbours pushed off each site. r²SCAN relaxed every atom, from each ideal site, shaken and without symmetry. The plane waves faded out smoothly about a cutoff of 570 eV, with Gaussian smearing of 0.01 eV, and energies are taken to zero width. The k-mesh was 2×2×1, shifted off Γ. The DFT code's search for lower electronic states ran on each final structure, and included magnetic ones. HSE06 and PBEsol repeated the main sites as single points on r²SCAN's structures, at 510 and 510 eV. The structures were scaled by 0.999 for PBEsol, which brings the pure host to that functional's own volume. There is no spin–orbit coupling, and no vibration or temperature. Neighbours are listed out to 2.40 Å, or to 1.22 times the nearest one's distance if that is more.", "known_errors": "No segregation energy has been checked against a measurement. Wider or longer cells moved ten guests' energies by 0.003 eV (3%) on average, and at most by 0.019. A search with about three times the starts, and harder shakes, changed one of 32 cases drawn at random by over 0.01 eV: an interstitial H, by 0.08. None of those guests had a lone pair.", "segregation_energy_on_the_site_nearest_the_fault's_middle_eV": {"r2SCAN": 0.064, "HSE06": 0.057, "PBEsol": 0.067}, "agreement": "The methods agree on the sign. They span 0.01, or 16% of their mean size.", "lowest_site_near_the_fault": {"height_ang": -1.62, "segregation_energy_eV": {"r2SCAN": -0.001, "HSE06": -0.007, "PBEsol": 0.002}}, "sites": [{"height_ang": 0.99, "segregation_energy_eV": {"r2SCAN": 0.064, "HSE06": 0.057, "PBEsol": 0.067}, "r2SCAN": {"without_the_guest": {"stacking": "cubic", "neighbours_ang": "3 Zn at 1.971, 1 Zn at 1.983", "bader_charge_e": -1.29}, "neighbours_ang": "3 Zn at 2.163, 1 Zn at 2.224", "move_off_the_site_ang": 0.0, "bader_charge_e": -0.81, "gap_on_a_mesh_that_misses_the_band_edges_eV": 1.69}}, {"height_ang": -1.62, "segregation_energy_eV": {"r2SCAN": -0.001, "HSE06": -0.007, "PBEsol": 0.002}, "r2SCAN": {"without_the_guest": {"stacking": "hexagonal", "neighbours_ang": "3 Zn at 1.971, 1 Zn at 1.978", "bader_charge_e": -1.29}, "neighbours_ang": "3 Zn at 2.164, 1 Zn at 2.203", "move_off_the_site_ang": 0.0, "bader_charge_e": -0.8, "gap_on_a_mesh_that_misses_the_band_edges_eV": 1.71}}, {"height_ang": 3.6, "segregation_energy_eV": {"r2SCAN": 0.089}, "r2SCAN": {"without_the_guest": {"stacking": "hexagonal", "neighbours_ang": "3 Zn at 1.971, 1 Zn at 1.978", "bader_charge_e": -1.29}, "neighbours_ang": "3 Zn at 2.164, 1 Zn at 2.193", "move_off_the_site_ang": 0.0, "bader_charge_e": -0.81, "gap_on_a_mesh_that_misses_the_band_edges_eV": 1.68}}, {"height_ang": -4.23, "segregation_energy_eV": {"r2SCAN": 0.0}, "r2SCAN": {"without_the_guest": {"stacking": "hexagonal", "neighbours_ang": "3 Zn at 1.971, 1 Zn at 1.978", "bader_charge_e": -1.29}, "neighbours_ang": "3 Zn at 2.163, 1 Zn at 2.205", "move_off_the_site_ang": 0.0, "bader_charge_e": -0.81, "gap_on_a_mesh_that_misses_the_band_edges_eV": 1.73}}, {"height_ang": -9.44, "segregation_energy_eV": {"r2SCAN": 0.0}, "r2SCAN": {"without_the_guest": {"stacking": "hexagonal", "neighbours_ang": "3 Zn at 1.971, 1 Zn at 1.978", "bader_charge_e": -1.29}, "neighbours_ang": "3 Zn at 2.163, 1 Zn at 2.204", "move_off_the_site_ang": 0.01, "bader_charge_e": -0.81, "gap_on_a_mesh_that_misses_the_band_edges_eV": 1.76}}, {"height_ang": 11.42, "role": "the reference", "stands_at_eV": 0.082, "r2SCAN": {"without_the_guest": {"stacking": "hexagonal", "neighbours_ang": "3 Zn at 1.971, 1 Zn at 1.978", "bader_charge_e": -1.29}, "neighbours_ang": "3 Zn at 2.163, 1 Zn at 2.204", "move_off_the_site_ang": 0.01, "bader_charge_e": -0.81, "gap_on_a_mesh_that_misses_the_band_edges_eV": 1.74}}], "clean_fault_r2SCAN": {"energy_mJ_per_m2": 34.0, "expansion_along_the_normal_ang": 0.012, "volume_for_each_site_ang3": 11.82}, "perfect_crystal_r2SCAN": {"space_group": "P6_3mc (186)", "unstrained_cell_to_which_the_indices_refer": {"a_ang": 3.236, "b_ang": 3.236, "c_ang": 5.212, "alpha": 90.0, "beta": 90.0, "gamma": 120.0}, "bulk_modulus_at_fixed_shape_and_sites_GPa": 150, "unstrained_gap_eV": 1.26}, "structures_r2SCAN": {"about": "The atoms are those nearest the guest, in Å from it, with z along the fault's normal.", "cell_ang": [[9.707, -5.604, 0.0], [0.0, 11.208, 0.0], [-1.618, 0.934, 23.465]], "at_a_height_of_0.99_ang": ["F 0.000 0.000 0.000", "Zn 1.776 1.026 0.686", "Zn -1.775 1.027 0.686", "Zn 0.001 -2.052 0.687", "Zn 0.001 0.003 -2.224", "O -1.612 0.933 2.604", "O 0.002 -1.863 2.605", "O 1.615 0.932 2.604", "O 1.628 -0.936 -2.616", "O -1.626 -0.936 -2.616", "O 0.001 1.882 -2.616", "O -1.627 -2.796 -0.017", "O -3.235 -0.009 -0.017", "O 1.629 -2.796 -0.017", "O 3.237 -0.009 -0.017", "O 1.610 2.809 -0.017", "O -1.608 2.810 -0.017", "Zn 0.001 0.001 3.255"], "at_the_reference": ["F 0.000 0.000 0.000", "Zn -1.776 1.026 0.684", "Zn 0.000 -2.051 0.685", "Zn 1.777 1.026 0.685", "Zn 0.000 0.000 -2.204", "O -1.613 0.932 2.603", "O 0.001 -1.863 2.603", "O 1.615 0.932 2.604", "O 0.000 -1.879 -2.597", "O -1.627 0.940 -2.597", "O 1.628 0.940 -2.597", "O 1.608 2.809 -0.014", "O 3.237 -0.012 -0.014", "O -1.629 -2.797 -0.014", "O 1.630 -2.797 -0.014", "O -3.237 -0.012 -0.014", "O -1.607 2.810 -0.014", "Zn 0.001 0.000 3.256"]}, "run_times": ["r²SCAN relaxation of the perfect crystal, in the DFT code (4 atoms): 13 s on 8 vCPUs (AMD EPYC).", "r²SCAN relaxation of a fault, with single points of it and of the perfect crystal, in the DFT code, 2 runs (18 to 38 atoms): 54 to 110 s each on 16 vCPUs (AMD EPYC).", "a search of a guest's sites and forms on the learned potential PET-MAD (216 atoms): 171 s on 16 vCPUs (AMD EPYC).", "r²SCAN runs of the wide cell without a guest, in the DFT code, 2 runs (216 atoms): 26 to 176 s each on 16 vCPUs (AMD EPYC).", "r²SCAN relaxation and single point of a guest at one site, in the DFT code, 6 runs (216 atoms): 377 to 1,278 s each on 16 vCPUs (AMD EPYC, Intel Xeon).", "HSE06 single points on r²SCAN's structures, in the DFT code (216 atoms): 70 s on one H100.", "PBEsol search for the perfect crystal's volume, in the DFT code (4 atoms): 4 s on 8 vCPUs (AMD EPYC).", "PBEsol single points on r²SCAN's structures, in the DFT code, 3 runs (216 atoms): 224 to 345 s each on 16 vCPUs (AMD EPYC 9755, Intel Xeon 6975P-C, Intel Xeon Platinum 8488C)."]}